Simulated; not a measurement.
{"material": "I-42d ZnSnP₂(100) on Pm-3m PbTiO₃(100)", "family": "junctions of semiconductors and insulators", "design": {"substrate": "PbTiO3 Pm-3m", "film": "ZnSnP2", "fit": 1}, "method": "One abrupt interface between two stoichiometric slabs in vacuum, at 0 K, with the film strained to the substrate. Indices are on the axes of each space group's standard setting. Each crystal was relaxed beforehand in r²SCAN+rVV10 in VASP. The learned potential PET-MAD ranked its faces and endings, and with D3 chose the arrangement, and but for magnetic metals and some other magnets set the film's thinning and inner displacements and each slab's far face, which DFT holds as they are. r²SCAN+rVV10 in our DFT code (PAW, 480 eV, dipole correction) relaxed up to 6 Å on each side of the interface, and the same atoms of each slab alone, for up to three pairs of endings. The values are those of the pair with the highest work of separation less the cost of its two cuts, which is the potential's less what the bare slabs gain in DFT. Band edges are those of the unstrained bulk crystals in HSE06, plus any spin–orbit shift from r²SCAN in VASP, lined up by the atoms' potentials in each slab's middle, and followed to the interface along any field there.", "check_against_measurements": {"summary": "The valence offsets were compared with published measurements on 103 pairs, whatever face was measured, and the conduction offsets on 40, many of them derived from measured gaps. They were 0.91 and 0.93 eV off (root mean square). Half of the valence offsets were within 0.38 eV, but 19 missed by over 1 eV, and the worst by 3.9 eV. Sorted afterwards, those with a face that is said to be made neutral by a partly filled plane, or with a warning of a field, did no better than predicting no change, and those with a gap of over 6 eV were about 1.2 eV off. The work and the dipole are unchecked. About a fifth of the library was added after this comparison: most of its magnets, ordered alloys and semimetals, every crystal of over 24 atoms, and those with Pr, Nd or a noble gas.", "properties": {"valence offset": {"bar": "missed, with a mean error in a change of 0.92 eV, against a bar of 0.35 and 1.76 for predicting no change", "least_change_taken_as_resolved": "0.95 eV"}, "conduction offset": {"bar": "missed, with a mean error in a change of 0.70 eV, against a bar of 0.35 and 1.42 for predicting no change", "least_change_taken_as_resolved": "0.95 eV"}}}, "warnings": ["Nothing tests how far the two crystals would react in time, or whether this interface could be grown. Other faces, endings or oxygen contents can give very different values."], "caution": "Some of these results are doubtful; see the notes after them.", "substrate": {"formula": "PbTiO3", "space_group": "Pm-3m", "lattice_lengths_A": [3.93, 3.93, 3.93], "face": "(100)", "cells_in_the_ending": 1, "outer_planes_before_relaxing": "TiO₂, PbO at 2.0 Å", "on_the_relaxed_bare_face": "each element's outermost atom lies at a depth of 0.0 Å for O, 0.2 Å for Ti and 1.7 Å for Pb", "hse06_gap_eV": 2.71, "r2scan_rvv10_gap_without_spin_orbit_coupling_eV": 1.91, "spin_orbit_coupling_included": true, "bare_ionisation_energy_eV": 6.41, "bare_electron_affinity_eV": 3.7}, "film": {"formula": "ZnSnP2", "space_group": "I-42d", "lattice_lengths_A": [5.631, 5.631, 11.285], "face": "(100)", "cells_in_the_ending": 1, "outer_planes_before_relaxing": "P₂, Zn₂Sn₂ at 1.5 Å, P₄ at 2.9 Å (the cut goes through a plane of P₄, and leaves it partly filled, with P₂)", "on_the_relaxed_bare_face": "each element's outermost atom lies at a depth of 0.0 Å for P, 1.4 Å for Sn and 1.7 Å for Zn", "note": "The lattice lengths are the unstrained crystal's, and the bare levels the strained film's.", "hse06_gap_eV": 1.72, "r2scan_rvv10_gap_without_spin_orbit_coupling_eV": 1.29, "spin_orbit_coupling_included": true, "bare_ionisation_energy_eV": 5.54, "bare_electron_affinity_eV": 3.83}, "fit": "1 cell of ZnSnP₂(100) on 4 of PbTiO₃(100), with [010] along [011], in 61.8 Å² and 164 atoms; the film is strained by −1.3% and −1.5% in the plane and +1.4% along its normal", "values": {"valence_offset_eV": 0.05, "conduction_offset_eV": -0.94, "work_of_separation_J_per_m2": 0.44, "shortest_distance_across_A": 2.68, "interface_dipole_eV": -0.82, "alignment": "between types I and II, as the two valence edges are nearly level"}, "standard_errors": {}, "definitions": {"valence_offset_eV": "The film's valence edge less the substrate's.", "conduction_offset_eV": "The film's conduction edge less the substrate's.", "work_of_separation_J_per_m2": "The energy to part the interface into two relaxed slabs, with the film still strained.", "shortest_distance_across_A": "The shortest distance between an atom of the substrate and one of the film.", "interface_dipole_eV": "How far joining raises the film's levels against the substrate's, from where a common vacuum level puts them."}, "search": ["the learned potential PET-MAD, with D3's dispersion, relaxed 32 placings of 2 pairs of endings, and has a work of separation of 0.51 J/m² for this one", "PbTiO₃ ends, before relaxing and in one cell of its face, in TiO₂, PbO at 2.0 Å", "ZnSnP₂ ends, before relaxing and in one cell of its face, in P₂, Zn₂Sn₂ at 1.5 Å, P₄ at 2.9 Å (the cut goes through a plane of P₄, and leaves it partly filled, with P₂)"], "other_endings": ["in the same DFT with PbTiO₃ ending in PbO, TiO₂ at 2.0 Å, which ranks 0.25 J/m² behind: valence offset +1.45 eV, conduction offset +0.46 eV, dipole +1.69 eV and work of separation 0.15 J/m², with a bare ionisation energy of 5.30 eV for PbTiO₃ and P–O nearest across (its joined cell's furthest atom, of P, moved 0.87 Å; less sure, for a field in a slab and next to no gap in the joined cell)"], "bonding": "shortest distance across 2.68 Å (P–Ti, the film's atom first); contacts within 1.17 times their covalent radii and 0.7 Å of both atoms' shortest: P–Ti 3.2 per nm² at 2.68–2.70 Å", "structure": {"cell_A": [[3.93, 3.93, 0.0], [-7.859, 7.859, 0.0], [0.0, 0.0, 56.0]], "symbols": "Pb O Ti O O Pb O Ti O O Pb O Ti O O Pb O Ti O O Pb O Ti O O Pb O Ti O O Pb O Ti O O Pb O Ti O O Pb O Ti O O Pb O Ti O O Pb O Ti O O Pb O Ti O O Pb O Ti O O Pb O Ti O O Pb O Ti O O Pb O Ti O O Pb O Ti O O Pb O Ti O O Pb O Ti O O Pb O Ti O O P P Zn Zn Sn Sn P P P P Zn Zn Sn Sn P P P P Zn Zn Sn Sn P P P P Zn Zn Sn Sn P P P P Zn Zn Sn Sn P P P P Zn Zn Sn Sn P P P P Zn Zn Sn Sn P P P P Zn Zn Sn Sn P P", "substrate_atoms": 100, "positions_from_the_learned_potential_A": [[-3.49, 3.98, 6.55], [-2.1, 5.89, 6.53], [-1.84, 5.92, 8.41], [-3.97, 5.86, 8.46], [-2.09, 3.92, 8.42], [-3.72, 3.96, 10.46], [-2.05, 5.88, 10.43], [-1.96, 5.89, 12.39], [-3.93, 5.89, 12.39], [-1.96, 3.93, 12.39], [-3.93, 3.93, 14.36], [-1.96, 5.89, 14.36], [-1.96, 5.89, 16.32], [-3.93, 5.89, 16.32], [-1.96, 3.93, 16.32], [-3.93, 3.93, 18.29], [-1.96, 5.89, 18.29], [-1.89, 5.94, 20.2], [-3.96, 5.89, 20.21], [-2.08, 3.91, 20.21], [-3.77, 3.97, 22.22], [-2.08, 5.86, 22.23], [-1.93, 6.02, 24.04], [-3.96, 5.89, 24.33], [-2.06, 3.89, 24.27], [-3.49, 7.91, 6.55], [-2.1, 9.82, 6.53], [-5.77, 5.92, 8.41], [-3.97, 9.79, 8.46], [-2.09, 7.85, 8.42], [-3.72, 7.89, 10.46], [-2.05, 9.81, 10.43], [-1.96, 9.82, 12.39], [-3.93, 9.82, 12.39], [-1.96, 7.86, 12.39], [-3.93, 7.86, 14.36], [-1.96, 9.82, 14.36], [-1.96, 9.82, 16.32], [-3.93, 9.82, 16.32], [-1.96, 7.86, 16.32], [-3.93, 7.86, 18.29], [-1.96, 9.82, 18.29], [-5.83, 5.98, 20.2], [-3.95, 9.72, 20.25], [-1.98, 7.82, 20.26], [-3.82, 8.0, 22.19], [-5.86, 5.88, 22.23], [-5.75, 5.94, 24.05], [-3.94, 9.76, 24.16], [-1.99, 7.85, 24.23], [-7.42, 7.91, 6.55], [1.83, 1.96, 6.53], [-5.77, 9.85, 8.41], [-0.04, 1.93, 8.46], [-6.02, 7.85, 8.42], [-7.65, 7.89, 10.46], [1.88, 1.95, 10.43], [1.96, 1.96, 12.39], [0.0, 1.96, 12.39], [-5.89, 7.86, 12.39], [0.0, 0.0, 14.36], [1.96, 1.96, 14.36], [1.96, 1.96, 16.32], [0.0, 1.96, 16.32], [-5.89, 7.86, 16.32], [0.0, 0.0, 18.29], [1.96, 1.96, 18.29], [2.02, 2.03, 20.26], [-0.03, 1.96, 20.22], [-5.94, 7.82, 20.17], [0.04, 0.11, 22.47], [-5.9, 9.66, 22.19], [-5.75, 9.81, 24.11], [-0.07, 1.96, 24.09], [-5.97, 7.82, 24.27], [0.44, 3.98, 6.55], [1.83, 5.89, 6.53], [-1.84, 1.99, 8.41], [-0.04, 5.86, 8.46], [1.84, 3.92, 8.42], [0.21, 3.96, 10.46], [1.88, 5.88, 10.43], [-1.96, 1.96, 12.39], [0.0, 5.89, 12.39], [1.96, 3.93, 12.39], [0.0, 3.93, 14.36], [-1.96, 1.96, 14.36], [-1.96, 1.96, 16.32], [0.0, 5.89, 16.32], [1.96, 3.93, 16.32], [0.0, 3.93, 18.29], [-1.96, 1.96, 18.29], [-1.89, 2.02, 20.26], [-0.05, 5.83, 20.21], [1.96, 3.9, 20.26], [0.14, 4.0, 22.44], [1.84, 5.94, 22.21], [-1.92, 2.09, 24.14], [-0.1, 5.81, 24.17], [1.96, 3.85, 23.9], [-3.04, 5.66, 49.47], [-5.25, 5.74, 49.43], [-5.93, 7.27, 47.82], [1.7, 4.73, 47.56], [-2.37, 3.51, 48.03], [-2.11, 7.67, 47.99], [3.78, 3.96, 46.77], [-0.28, 4.06, 46.59], [-4.14, 7.84, 46.5], [-0.23, 7.79, 46.31], [-0.22, 5.87, 45.07], [-4.13, 5.89, 45.13], [-4.13, 9.87, 45.11], [-0.16, 2.01, 45.15], [-2.16, 5.9, 43.8], [-2.07, 9.92, 43.68], [1.68, 5.8, 43.68], [1.77, 1.97, 43.56], [-6.09, 7.86, 42.26], [1.77, 3.93, 42.25], [-2.16, 3.93, 42.26], [-2.16, 7.86, 42.26], [3.73, 3.93, 40.95], [-0.11, 4.02, 40.83], [-4.22, 7.77, 40.83], [-0.2, 7.86, 40.71], [-0.2, 5.9, 39.4], [-4.12, 5.9, 39.4], [-4.12, 9.83, 39.4], [-0.2, 1.97, 39.4], [-2.16, 5.9, 38.09], [-2.07, 9.92, 37.97], [1.68, 5.8, 37.97], [1.77, 1.97, 37.85], [-6.09, 7.86, 36.54], [1.77, 3.93, 36.54], [-2.16, 3.93, 36.54], [-2.16, 7.86, 36.54], [3.73, 3.93, 35.23], [-0.11, 4.02, 35.12], [-4.22, 7.77, 35.11], [-0.2, 7.86, 35.0], [-0.2, 5.9, 33.69], [-4.12, 5.9, 33.69], [-4.12, 9.83, 33.69], [-0.2, 1.97, 33.69], [-2.16, 5.9, 32.38], [-2.05, 9.86, 32.24], [1.65, 5.79, 32.26], [1.78, 1.99, 32.16], [-6.05, 7.88, 30.92], [1.78, 3.93, 30.81], [-2.23, 3.93, 30.86], [-2.2, 7.8, 30.77], [3.83, 3.92, 29.65], [-0.2, 3.93, 29.46], [-4.26, 7.93, 29.34], [-0.21, 7.82, 29.15], [0.34, 5.75, 28.19], [-4.88, 5.96, 28.28], [-3.66, 9.99, 27.92], [-0.0, 1.89, 28.03], [1.92, 5.06, 26.64], [2.01, 2.8, 26.65]], "relaxed_positions_A": [[-3.49, 3.98, 6.55], [-2.1, 5.89, 6.53], [-1.84, 5.92, 8.41], [-3.97, 5.86, 8.46], [-2.09, 3.92, 8.42], [-3.72, 3.96, 10.46], [-2.05, 5.88, 10.43], [-1.96, 5.89, 12.39], [-3.93, 5.89, 12.39], [-1.96, 3.93, 12.39], [-3.93, 3.93, 14.36], [-1.96, 5.89, 14.36], [-1.96, 5.89, 16.32], [-3.93, 5.89, 16.32], [-1.96, 3.93, 16.32], [-3.93, 3.93, 18.29], [-1.96, 5.89, 18.29], [-1.89, 5.93, 20.2], [-3.97, 5.86, 20.23], [-2.06, 3.91, 20.22], [-3.8, 3.97, 22.22], [-2.09, 5.87, 22.25], [-1.95, 6.01, 24.07], [-3.97, 5.89, 24.39], [-2.07, 3.89, 24.28], [-3.49, 7.91, 6.55], [-2.1, 9.82, 6.53], [-5.77, 5.92, 8.41], [-3.97, 9.79, 8.46], [-2.09, 7.85, 8.42], [-3.72, 7.89, 10.46], [-2.05, 9.81, 10.43], [-1.96, 9.82, 12.39], [-3.93, 9.82, 12.39], [-1.96, 7.86, 12.39], [-3.93, 7.86, 14.36], [-1.96, 9.82, 14.36], [-1.96, 9.82, 16.32], [-3.93, 9.82, 16.32], [-1.96, 7.86, 16.32], [-3.93, 7.86, 18.29], [-1.96, 9.82, 18.29], [-5.84, 5.98, 20.2], [-3.95, 9.75, 20.26], [-2.01, 7.82, 20.28], [-3.82, 7.97, 22.17], [-5.86, 5.88, 22.27], [-5.76, 5.93, 24.08], [-3.96, 9.76, 24.21], [-1.99, 7.84, 24.26], [-7.42, 7.91, 6.55], [1.83, 1.96, 6.53], [-5.77, 9.85, 8.41], [-0.04, 1.93, 8.46], [-6.02, 7.85, 8.42], [-7.65, 7.89, 10.46], [1.88, 1.95, 10.43], [1.96, 1.96, 12.39], [0.0, 1.96, 12.39], [-5.89, 7.86, 12.39], [0.0, 0.0, 14.36], [1.96, 1.96, 14.36], [1.96, 1.96, 16.32], [0.0, 1.96, 16.32], [-5.89, 7.86, 16.32], [0.0, 0.0, 18.29], [1.96, 1.96, 18.29], [2.01, 2.03, 20.25], [-0.03, 1.95, 20.23], [-5.92, 7.82, 20.18], [0.03, 0.08, 22.5], [-5.9, 9.66, 22.2], [-5.77, 9.78, 24.08], [-0.08, 1.96, 24.11], [-6.01, 7.82, 24.31], [0.44, 3.98, 6.55], [1.83, 5.89, 6.53], [-1.84, 1.99, 8.41], [-0.04, 5.86, 8.46], [1.84, 3.92, 8.42], [0.21, 3.96, 10.46], [1.88, 5.88, 10.43], [-1.96, 1.96, 12.39], [0.0, 5.89, 12.39], [1.96, 3.93, 12.39], [0.0, 3.93, 14.36], [-1.96, 1.96, 14.36], [-1.96, 1.96, 16.32], [0.0, 5.89, 16.32], [1.96, 3.93, 16.32], [0.0, 3.93, 18.29], [-1.96, 1.96, 18.29], [-1.88, 2.01, 20.24], [-0.05, 5.87, 20.22], [1.94, 3.9, 20.26], [0.11, 3.99, 22.48], [1.84, 5.94, 22.21], [-1.94, 2.09, 24.11], [-0.1, 5.79, 24.2], [1.96, 3.85, 23.92], [-3.04, 5.65, 49.41], [-5.25, 5.73, 49.38], [-5.94, 7.27, 47.77], [1.7, 4.72, 47.51], [-2.37, 3.51, 47.98], [-2.11, 7.66, 47.94], [3.78, 3.95, 46.72], [-0.28, 4.05, 46.54], [-4.15, 7.84, 46.45], [-0.23, 7.79, 46.26], [-0.23, 5.87, 45.01], [-4.13, 5.88, 45.07], [-4.13, 9.87, 45.06], [-0.17, 2.01, 45.09], [-2.16, 5.89, 43.75], [-2.08, 9.91, 43.63], [1.68, 5.8, 43.63], [1.76, 1.96, 43.51], [-6.1, 7.86, 42.2], [1.77, 3.92, 42.2], [-2.16, 3.92, 42.2], [-2.17, 7.86, 42.2], [3.73, 3.92, 40.89], [-0.11, 4.02, 40.77], [-4.22, 7.76, 40.77], [-0.2, 7.86, 40.65], [-0.2, 5.89, 39.35], [-4.13, 5.89, 39.34], [-4.13, 9.82, 39.35], [-0.2, 1.96, 39.35], [-2.16, 5.89, 38.04], [-2.08, 9.91, 37.92], [1.68, 5.8, 37.92], [1.76, 1.96, 37.8], [-6.1, 7.86, 36.49], [1.77, 3.92, 36.49], [-2.16, 3.92, 36.49], [-2.17, 7.86, 36.49], [3.73, 3.92, 35.18], [-0.11, 4.02, 35.06], [-4.22, 7.76, 35.06], [-0.2, 7.86, 34.94], [-0.2, 5.89, 33.64], [-4.13, 5.89, 33.63], [-4.13, 9.82, 33.64], [-0.2, 1.96, 33.64], [-2.16, 5.89, 32.33], [-2.05, 9.84, 32.18], [1.65, 5.78, 32.21], [1.78, 1.98, 32.11], [-6.02, 7.87, 30.87], [1.79, 3.92, 30.76], [-2.25, 3.93, 30.8], [-2.22, 7.78, 30.7], [3.84, 3.91, 29.62], [-0.2, 3.94, 29.44], [-4.27, 7.91, 29.26], [-0.23, 7.83, 29.09], [0.32, 5.75, 28.15], [-4.88, 5.96, 28.17], [-3.67, 9.99, 27.85], [-0.01, 1.89, 28.0], [1.9, 5.04, 26.63], [2.0, 2.8, 26.61]], "largest_force_eV_per_A": 0.066}, "notes_on_the_results": {"known_limit": "Our DFT code often warns that a k-mesh, which is shifted off Γ, lacks the crystal's symmetry. For 107 bulk crystals with that warning, the HSE06 gaps were within 0.1 eV of VASP's. Its effect on the slabs is untested. ", "warnings": ["ZnSnP₂'s bare levels, and so the dipole, are those of its partly filled plane, and may be far from a real surface's. So may the line-up, where the crystals hardly bond."]}, "run_times": ["structure search with the learned potential PET-MAD and D3 (164 atoms): 565 s on 16 vCPUs (AMD EPYC).", "r²SCAN+rVV10 potentials and edges of a bulk crystal in our DFT code, 2 runs (5 to 8 atoms): 7 s each on 16 vCPUs (AMD EPYC).", "HSE06 band edges of a bulk crystal in our DFT code, 2 runs (5 to 8 atoms): 5 to 9 s each on 16 vCPUs (AMD EPYC).", "r²SCAN+rVV10 relaxation of a slab in our DFT code, 5 runs (64 to 164 atoms): 107 to 3,668 s each on 16 vCPUs (Intel Xeon).", "r²SCAN+rVV10 single point of a slab in our DFT code, 5 runs (64 to 164 atoms): 63 to 475 s each on 16 vCPUs (Intel Xeon)."]}